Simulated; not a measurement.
{"property": "local vibrational modes of a defect", "host": "diamond", "formula": "C", "defect": "an interstitial N", "symbol": "N_i", "charge": "0", "space_group_of_the_host": "Fd-3m", "series": ["Local modes of an interstitial atom in diamond", "Local modes of N_i in diamond, by charge", "Local modes of N_i(0) across hosts"], "method": "Every value is calculated by DFT, and not measured, in the plane-wave PAW program VASP 6.6.1, and is in the meta-GGA r²SCAN unless it's under another method's name. The cell has 96 sites, on the lattice of r²SCAN in our DFT code, with one mean-value k-point, a cutoff of 500 eV and the PAW files C_GW_new and N_GW_new. Each run began with a rough one in PBEsol. The form and spin that it starts from were the lowest at this charge in HSE06, in a search of many sites, shapes and spins in our DFT code, in which this charge is stable for some Fermi levels. That leaves out states whose carrier spreads into the host's bands. Such a search misses a lower form in about 4% of cases. r²SCAN relaxed that start, and moved the light atom (N#1) by ±0.02 Å along three axes. The other force constants began as the perfect supercell's in r²SCAN, with guessed springs for new bonds. Those that a local mode needs were then calculated, by further moves along it, until at least 95% of it lay along calculated moves. That analysis is by our own code. To compare methods, the screened hybrid HSE06 and the GGAs PBEsol and RPBE were each set to relax the defect in that cell, and to move it there along the highest of those modes, up to three (only the highest of a degenerate set), allowing for a small change in their shape. All keep that one lattice. Each method's own would change its values. There is no dispersion term, spin–orbit coupling, temperature or zero-point expansion of the lattice.", "lab_check": "For modes of heavier atoms, r²SCAN passed a check against 45 measured lines in semiconductors, with none in an oxide. It found no mode for one. Its harmonic values of the rest were 2.0% off on average and 9% at worst, and its changes between defects in one host were 8% off, with the right sign in 269 of the 270 that were over 3%. HSE06 was about 2% off, and PBEsol and RPBE 3 to 4% too low. Over both H and heavier atoms, 45 isotope shifts were 4.6% off. Most of the measured lines were read in abstracts, reviews and tables, and no mode in a gap of the host's bands was among them.", "known_error": "In 95 defects in oxides, nitrides and other crystals with wide gaps, a cell of about twice this size changed local modes by 0.5% on average and 2.6% at most, but for one that relaxed otherwise. A 2×2×2 k-mesh changed those of about 120 defects by 0.2% on average and 3% at most. Harder PAW files at 950 eV changed 115 defects' modes by 0.5% on average and 7% at most. Moving every atom changed three defects' by at most 0.2%. A mode near a band's edge can count as local in one cell and not in another, and one can be missed if it's weakly localised, above all in a gap, or if it lies mostly on a displaced neighbour. Under 1,000 cm⁻¹ HSE06's values, which come from its forces, are now and then rough. ", "definitions": "A local mode here lies outside the perfect crystal's phonon bands (over 1% above their top, or in a gap and 2.5% clear of them), and has at least 30% of its kinetic energy on the light atoms and their neighbours. The defect's other atoms may have modes of their own, which are given apart, and only where they were calculated and lie over 2% above the bands. The point group is that of the atoms within about 3 Å of the defect, to 0.05 Å. Modes that it makes degenerate are given as one, at their mean, since the cell's shape and its k-points can split them, and can lower the point group too. Wavenumbers are harmonic unless they're called anharmonic, and are for each element's commonest isotope. Whether a mode shows in infrared absorption or Raman scattering isn't calculated. A light atom's force constants and own wavenumbers are with every other atom held, along its three principal axes, and aren't lines of a spectrum. Its quartiles are those of the wavenumbers among which its kinetic energy along that axis is shared once all atoms move. Inside the host's bands these are rough, since they rest mostly on the perfect crystal's force constants, and are no sharp lines. A small v is a vacancy.", "notes": ["It probably has at least one mode outside the host's bands that wasn't calculated, and so isn't listed."], "structure_in_r²SCAN": {"shape": "One N lies 0.65 Å from a 4-fold site of C, with 3 C at 1.27 to 1.39 Å. Of the host's other atoms, these have drawn apart: C–C from 1.54 to 2.16 Å and C–C from 1.54 to 2.18 Å.", "point_group": "C2v", "atoms_Å": {"N#1": "0.000 0.000 0.000", "C#2": "-0.004 -1.268 -0.009", "C#3": "0.916 0.472 0.917", "C#4": "-0.926 0.464 -0.919"}, "largest_force_left_eV/Å": 0.006}, "electrons_in_r²SCAN": {"net_spin_μB": 1, "moments_in_the_atoms'_spheres_μB": {"C#2": 0.52}, "least_gap_within_one_spin_at_the_k_point_eV": 2.98, "energies_of_other_net_spins_above_it_unrelaxed_eV": {"3 μB": 4.45}}, "top_of_the_host's_phonon_bands_in_r²SCAN": "1349 cm⁻¹, from the force constants of a perfect cell of 216 sites.", "local_modes": [{"r²SCAN_wavenumber_cm⁻¹": 1879, "degeneracy": 1, "lies": "39% above the host's phonon bands", "motion": "It mainly stretches C#2–N#1.", "shares_of_its_kinetic_energy": {"C#2": 0.52, "N#1": 0.47}, "moves_for_a_longest_of_1": {"N#1": "0.01 0.88 0.01", "C#2": "0.00 -1.00 0.00", "C#3": "-0.02 -0.04 -0.02"}, "changes_of_bonds_with_those_moves": {"N#1–C#2": 1.88, "N#1–C#3": -0.36, "N#1–C#4": -0.31}, "direction_of_N#1's_move": "1° from a ⟨100⟩ direction", "isotopes_in_r²SCAN": [{"change": "¹⁵N in place of ¹⁴N at N#1", "wavenumber_cm⁻¹": 1850, "shift_cm⁻¹": -28.9}, {"change": "¹³C in place of ¹²C at C#2", "wavenumber_cm⁻¹": 1841, "shift_cm⁻¹": -37.6}], "by_method_cm⁻¹": {"r²SCAN": 1879, "HSE06": 1896, "PBEsol": 1846, "RPBE": 1850}, "methods'_range_as_%_of_their_mean": 2.7}, {"r²SCAN_wavenumber_cm⁻¹": 1467, "degeneracy": 1, "lies": "9% above the host's phonon bands", "shares_of_its_kinetic_energy": {"N#1": 0.51, "C#3": 0.25, "C#4": 0.2}, "moves_for_a_longest_of_1": {"N#1": "-0.71 -0.01 -0.71", "C#2": "0.00 -0.04 -0.04", "C#3": "0.48 0.31 0.49", "C#4": "0.43 -0.27 0.45"}, "changes_of_bonds_with_those_moves": {"N#1–C#3": 1.69, "N#1–C#4": -1.62}, "direction_of_N#1's_move": "1° from a ⟨110⟩ direction", "isotopes_in_r²SCAN": [{"change": "¹⁵N in place of ¹⁴N at N#1", "wavenumber_cm⁻¹": 1442, "shift_cm⁻¹": -24.6}], "by_method_cm⁻¹": {"r²SCAN": 1467, "HSE06": 1498, "PBEsol": 1462, "RPBE": 1460}, "methods'_range_as_%_of_their_mean": 2.6}], "light_atoms_in_r²SCAN": [{"atom": "N#1", "neighbours_Å": {"C#2": 1.268, "C#3": 1.379, "C#4": 1.385}, "principal_axes": [{"axis": "-0.02 -1.00 -0.02", "force_constant_eV/Å²": 106.9, "own_wavenumber_cm⁻¹": 1441, "quartiles_cm⁻¹": [720, 1330, 1880]}, {"axis": "0.71 -0.03 0.71", "force_constant_eV/Å²": 69.9, "own_wavenumber_cm⁻¹": 1165, "quartiles_cm⁻¹": [640, 1470, 1470]}, {"axis": "-0.71 0.00 0.71", "force_constant_eV/Å²": 11.3, "own_wavenumber_cm⁻¹": 469, "quartiles_cm⁻¹": [350, 350, 350]}]}], "bonds_by_method_Å": {"N#1–C#2": {"r²SCAN": 1.268, "HSE06": 1.269, "PBEsol": 1.274, "RPBE": 1.274}}, "host_crystal": {"primitive_cell_Å": ["0.0000 1.7799 -1.7799", "-1.7799 -1.7799 0.0000", "0.0000 1.7799 1.7799"], "supercell_matrices": {"96 sites": [[2, 4, 4], [0, 4, 1], [-2, 0, 3]]}}, "run_times": ["r²SCAN relaxation, force constants and local modes, in VASP, in the small cell (97 atoms): 2,214 s on 16 vCPUs (Intel Xeon).", "HSE06 relaxation and displacements, in VASP, in the small cell (97 atoms): 1,184 s on 32 vCPUs (Intel Xeon).", "PBEsol relaxation and displacements, in VASP, in the small cell (97 atoms): 492 s on 16 vCPUs (Intel Xeon).", "RPBE relaxation and displacements, in VASP, in the small cell (97 atoms): 640 s on 16 vCPUs (Intel Xeon).", "r²SCAN single point at another spin, in VASP, in the small cell (97 atoms): 102 s on 16 vCPUs (AMD EPYC)."]}